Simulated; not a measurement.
{"formula": "Zr2Mn", "space_group": "P-3m1", "property": "orbital make-up of the electronic states", "method": {"name": "r²SCAN, with Löwdin's projections of the states", "program": "our DFT code", "known_error": "In our tests on 61 crystals, our DFT code and VASP agreed within 0.05 eV on a centre and 1 point on a share nine times in ten, but another choice of orbitals often changes a share by 10 to 60% of itself, and typically moves a centre by 0.1 eV, or by 0.3 for an early metal's d and 0.7 for a metal's p."}, "notes": ["Our DFT code projects the states on free atoms' orbitals, made orthogonal by Löwdin's method, and our own script averages over energy, so counts and shares are approximate.", "A shell's centre is the mean energy of the middle 80% of its filled states, over all its element's atoms, and its marks are the means around their 10% and 90% points. Its count includes its share of the bonds, so a formally empty shell has one too.", "Energies are from the Fermi level, and states are counted down to −12 eV, or −17 for Zr 4d. A shell may have gaps between its marks, so its centre is a mean and needn't be a level. Weight in a distant band can pull a mark far out, and the centre too.", "Densities of states are of both spins, and are converged to about 5%, except beside narrow peaks and in dips. Those at the Fermi level are averaged over about 0.1 eV, so beside a steep edge they take in its tail.", "The rest of the states lies in shells that aren't named, such as most elements' outer s, or in no orbital, as between the atoms. Most metals' empty p shells aren't projected on, so their neighbours' counts and shares take in part of that weight.", "The remaining notes are on the crystal's structure and ground state.", "r²SCAN can give a metal moments that are too large, or that the real one lacks, and can choose the wrong order.", "r²SCAN's large moments on Mn made several metals' volumes over 5% too large in our tests."], "caution": "The crystal's structure or ground state is in some doubt; see the notes after the results.", "structure": {"cell": {"a": 4.811, "c": 3.041}, "sites": [["Zr", "2d", "1/3", "2/3", 0.2773], ["Mn", "1a", 0, 0, 0]], "relaxed_in": "r²SCAN", "starting_structure": "a guess, made by putting other elements into a known structure and scaling its cell"}, "values": {"filled_shells": {"Zr 4d": {"electrons_per_atom": 3.2, "centre_eV": -1.71, "lower_mark_eV": -3.6, "upper_mark_eV": -0.4}, "Mn 3d": {"electrons_per_atom": 5.5, "centre_eV": -3.18, "lower_mark_eV": -3.7, "upper_mark_eV": -1.2}}, "states_at_the_fermi_level_per_eV_per_atom": 0.67, "mean_states_per_eV_per_atom_in_ranges_from_the_fermi_level": {"−1.5 to 0 eV": 0.93, "−0.3 to 0 eV": 0.64, "0 to 0.3 eV": 0.95, "0 to 1.5 eV": 1.26}, "shares_at_the_fermi_level_percent": {"Zr 4d": 68, "Mn 3d": 17, "the rest": 16}, "states_at_the_fermi_level_per_eV_per_atom_of_its_element": {"Zr 4d": 0.68, "Mn 3d": 0.33}}, "ground_state": {"method": "r²SCAN", "program": "our DFT code", "energy_above_hull_meV_per_atom": 169, "magnetic_order": "antiferromagnetic"}, "notes_on_the_results": {"notes": ["Within 1.5 eV of the Fermi level the density of states, per eV and atom and averaged over about 0.1 eV, is highest (1.84) at +0.70 eV. It stays above half of that from +0.18 to +1.18 eV. Within 1.5 eV of the Fermi level it is lowest (0.58) at −0.10 eV.", "The remaining notes are on the crystal's structure and ground state.", "Another structure of this formula, one built by analogy in space group Fd-3m, lies 115 meV per atom below the crystal.", "Against the structure on which the magnetic orders were first compared, the lowest one's relaxation strains the crystal by up to 1.2% and shifts atoms by up to 0.10 Å."]}, "run_times": {"this_property": ["Our DFT code, r²SCAN single point with density of states (6 atoms, 486 k-points, 2,816-point k-mesh for the density of states, spin-polarised): 14 s on 16 vCPUs (AMD EPYC)."]}}